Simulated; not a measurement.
{"series": "Thermal ALD on Rh(111) with Si2H6", "what_changes": "the metal's precursor", "about": "These values are gathered from the members' own records, and the series may have further members that aren't given here. A pair of members is compared in the methods that have both. The methods disagree on it if two put it in opposite orders, each by more than any stated margin, and it's otherwise too close to tell if one is within that margin. Signs are counted likewise. A percentage is null where the mean size is within the margin. Agreement between methods doesn't show that they're right.", "quantities": [{"quantity": "the lowest temperature at which the film grows, limited or not, in K", "methods_and_checks": ["Our own mean-field simulations of thermal ALD on one face of the film, every 25 °C from 50 to 650 °C, with rate constants from plane-wave DFT: rev-vdW-DF2's structures and vibrations, and each functional's single points. Doses are 10 Pa of the precursor for 2 s and 100 Pa of each co-reactant for 10 s. optB88-vdW is close kin to rev-vdW-DF2, and RPBE has no dispersion, which can give a molecule a false barrier to landing. The model has only the film's own surface and buries free carbon only where a quantity says so, so it can miss the decomposition that ends a real window. It assumes that by-products never return, so that an uphill cycle can run, that a dose of Si or B limits itself, and that just one layer of a compound film can react in a cycle, and mixes freely. It also assumes that H and a co-reactant's own species don't crowd the precursor's, though in DFT's layers they do. Many windows rest on that, so a note gives rev-vdW-DF2's value with shared crowding where it differs. Each cycle has its own list of steps, whose choice can change a carbon-bearing precursor's growth hundreds of times, and decide whether there is any. A full layer can jam, since a step's products need their whole size in it, which can give a false lack of growth. Growth can be very sensitive to those sizes: making one residue 7% smaller cut one cycle's a hundredfold, and giving fragments that differ only in H their own sizes, in place of one, moved some onsets by over 200 K, in several functionals alike. Growth counts as the film's where it's near its composition, the precursor doesn't go on depositing with its residues, and no one foreign solid stays favoured, with over one atom a nm² of its foreign elements on the face, through all the doses (in unlimited growth, the precursor's) of the last cycle, or of most of the last ones where they swing. One usually is after some dose, so a real film may be impure. Growth doesn't count as self-limited where a longer dose of the precursor, or of a co-reactant with Al or Zn, was found to raise the deposit steeply, to several layers. All four functionals put every checked deposition from a halide, a carbonyl or RuO4 too far uphill, by about half of its enthalpy's mean size, so a lack of growth, or etching, may be false even where they agree. This model missed our pass mark against published processes (70% of each outcome right, and temperatures within 50 K, better than guessing their median and 75% in order). So did an earlier version, whose cases guided its changes. It ran at its own doses, on flat faces, and is fitted to no case, but wasn't built blind to any. Growth counted, self-limited or not, at any temperature that the paper tried, unless one foreign solid stayed favoured. The figures are rev-vdW-DF2's. Its new cases are too few for a pass. Of 6 processes that grew the metal, it grew it in 3, but all of those are just old cases with one more dose. In 6 that grew an oxide or a nitride, it grew no metal, but nothing else either. For 7 precursors, its temperatures of decomposition were a mean 219 K from the published ones (42% of the absolute temperature; +162 K with its sign), or 120 K (23%; +40 K) if their carbon can become graphite, against 85 K for guessing their median. Many of the published ones are only upper bounds, and one is disputed. On the old cases, which are no test of the changes, it grew the metal in 19 of the 24 that did (RPBE in 4, and rev-vdW-DF2 in 2 if every adsorbate crowds every other), and wrongly in 3 of the 11 that didn't. It was off by 78 K (16%; +58 K) in 18 lowest reported temperatures of growth, against 47 K for guessing, and by 267 K (50%; +255 K) in 8 of decomposition, or 126 K (24%; +37 K) with graphite, against 86 K. Temperatures outside 50 to 650 °C count as those ends, and without graphite 9 of the 15 precursors didn't decompose below 650 °C. Most of the processes that grew the metal burn the ligands of Ru, Rh or Ir, and none confirms the model's growth from a chloride, or of a silicide or an aluminide. The model also missed our pass mark on published processes for Co, Cu, Ni, Pt, W and four nitrides, with no silicide or aluminide among them. They were listed beforehand, but the model was then changed after runs on closely related cycles, and a few weren't calculated. In rev-vdW-DF2 it grew the metal in 13 of 15 that did (7 if every adsorbate crowds every other, and 4 in RPBE), though two of those were only a Cu precursor's own decomposition. The count stayed at 13 until more of nitrogen's steps were added, which made it 14, but that came after these results had been seen, so the gain is no test. It grew the metal in just 2 of 12 more that had been set aside as poorer tests. It grew a conducting nitride in 2 of 10 that did, and only from 450 °C. Of 28 that gave an oxide, another nitride or nothing, it wrongly grew the conductor in 11 (4 with that crowding), and nothing in 14. With O₂ or O₃ as the only co-reactant, all 12 processes of Co, Cu, Ni and W really gave oxides, but it gave the metal in 7. It was off by a mean 122 K (23% of the absolute temperature; +89 K with its sign) in 11 lowest reported temperatures of growth, most of all on the nitrides, against 79 K for guessing their median. In 11 temperatures of decomposition, many only bounds and none on Cu or Ni, it was off by 264 K (51%; +264 K), or 135 K (26%; +84 K) with graphite, against 66 K. Those figures count as 650 °C the 2 that didn't grow below that, and the 7 that didn't decompose (1 with graphite)."], "members": [{"member": "Rh(C2H4)2(acac)", "note": "None up to 923 K in rev-vdW-DF2, r²SCAN+rVV10, optB88-vdW and RPBE. The precursor's carbon has no sink in the model's main runs, so any that stays shuts the face, and limits the growth by assumption. A lack of deposition by the precursor alone, or a window's upper end, is therefore no sign that it's stable. In the other limit, if its carbon can also become graphite with no barrier, which may be too easy, the precursor alone first goes on depositing at 150 °C in rev-vdW-DF2. Only bare C atoms and chains become graphite, so any other fragments can jam the face, and delay that by over 100 K. Near or below the simulated amounts of CHC*, DFT's layers rebuild the face or react, so their saturation is unsure, and a real face may go on reacting."}, {"member": "Rh(Me-amd)(CO)2", "note": "None up to 923 K in rev-vdW-DF2, r²SCAN+rVV10, optB88-vdW and RPBE. The cycles already deposit from 548 K in rev-vdW-DF2 (solid Si), 573 K in r²SCAN+rVV10 (solid SiC), 523 K in optB88-vdW (solid Si) and 348 K in RPBE (solid RhSi), and only the favouring of that solid keeps this from counting. How much of it would form wasn't calculated. The precursor's carbon has no sink in the model's main runs, so any that stays shuts the face, and limits the growth by assumption. A lack of deposition by the precursor alone, or a window's upper end, is therefore no sign that it's stable. In the other limit, if its carbon can also become graphite with no barrier, which may be too easy, the precursor alone first goes on depositing at 275 °C in rev-vdW-DF2. Only bare C atoms and chains become graphite, so any other fragments can jam the face, and delay that by over 100 K. Growth counts as self-limited at 300 °C in rev-vdW-DF2; 150 to 375 °C in RPBE, though it's unlimited at a lower temperature. Only thresholds tell the two apart, so it may still rise in step with the dose."}, {"member": "Rh(acac)(CO)2", "note": "None up to 923 K in rev-vdW-DF2, r²SCAN+rVV10, optB88-vdW and RPBE. The cycles already deposit from 523 K in rev-vdW-DF2 (solid SiC), 548 K in r²SCAN+rVV10 (solid Si) and 473 K in optB88-vdW (solid SiC), and only the favouring of that solid keeps this from counting. How much of it would form wasn't calculated. The precursor's carbon has no sink in the model's main runs, so any that stays shuts the face, and limits the growth by assumption. A lack of deposition by the precursor alone, or a window's upper end, is therefore no sign that it's stable. In the other limit, if its carbon can also become graphite with no barrier, which may be too easy, the precursor alone first goes on depositing at 150 °C in rev-vdW-DF2. Only bare C atoms and chains become graphite, so any other fragments can jam the face, and delay that by over 100 K. Near or below the simulated amounts of CHC*, DFT's layers rebuild the face or react, so their saturation is unsure, and a real face may go on reacting."}, {"member": "Rh(acac)(cod)", "note": "None up to 923 K in rev-vdW-DF2, r²SCAN+rVV10, optB88-vdW and RPBE. The precursor's carbon has no sink in the model's main runs, so any that stays shuts the face, and limits the growth by assumption. A lack of deposition by the precursor alone, or a window's upper end, is therefore no sign that it's stable. In the other limit, if its carbon can also become graphite with no barrier, which may be too easy, the precursor alone first goes on depositing at 375 °C in rev-vdW-DF2. Only bare C atoms and chains become graphite, so any other fragments can jam the face, and delay that by over 100 K."}, {"member": "Rh(acac)3", "note": "None up to 923 K in rev-vdW-DF2, r²SCAN+rVV10, optB88-vdW and RPBE. The precursor's carbon has no sink in the model's main runs, so any that stays shuts the face, and limits the growth by assumption. A lack of deposition by the precursor alone, or a window's upper end, is therefore no sign that it's stable. In the other limit, if its carbon can also become graphite with no barrier, which may be too easy, the precursor alone first goes on depositing at 225 °C in rev-vdW-DF2. Only bare C atoms and chains become graphite, so any other fragments can jam the face, and delay that by over 100 K."}, {"member": "Rh(hfac)(CO)2", "note": "None up to 923 K in rev-vdW-DF2, r²SCAN+rVV10, optB88-vdW and RPBE. The precursor's carbon has no sink in the model's main runs, so any that stays shuts the face, and limits the growth by assumption. A lack of deposition by the precursor alone, or a window's upper end, is therefore no sign that it's stable. In the other limit, if its carbon can also become graphite with no barrier, which may be too easy, the precursor alone still stops up to 650 °C in rev-vdW-DF2. Other residues, or fragments that don't reach bare C, can still shut the face, so that is no sign of stability either."}, {"member": "RhCl3", "note": "With shared crowding, none. The cycles already deposit from 348 K in rev-vdW-DF2 (solid RhSi), 398 K in r²SCAN+rVV10 (solid RhSi), 323 K in optB88-vdW (solid RhSi) and 323 K in RPBE (solid RhSi), and only the favouring of that solid keeps this from counting. How much of it would form wasn't calculated. At 325 °C rev-vdW-DF2 favours solid Rh3Si4 after Si2H6, by 1.53 eV an atom. The model keeps such atoms on top, for another dose to remove, so a real film may be less pure, or that solid. In rev-vdW-DF2, if it is as volatile as RhI3, RhCl3's dose is over 10,000 times its vapour pressure at 50 to 575 °C, so it would probably just condense there. The model doesn't let it, so any growth there may be false. At 75 °C in rev-vdW-DF2; 100 °C in r²SCAN+rVV10; 50 °C in optB88-vdW the cycles don't settle, but swing, and their mean is given. Such swings need the model's uniform layer, and may not be real.", "rev-vdW-DF2": 573.0, "r²SCAN+rVV10": 623.0, "optB88-vdW": 548.0, "RPBE": 473.0}, {"member": "RhF6", "note": "With shared crowding, 398 K. The cycles already deposit from 323 K in rev-vdW-DF2 (solid RhSi), 373 K in r²SCAN+rVV10 (solid RhSi) and 323 K in optB88-vdW (solid RhSi), and only the favouring of that solid keeps this from counting. How much of it would form wasn't calculated. At 250 °C rev-vdW-DF2 favours solid RhF3 after RhF6, by 0.69 eV an atom; and Rh3Si4 after Si2H6, by 1.55 eV an atom. The model keeps such atoms on top, for another dose to remove, so a real film may be less pure, or that solid. RhF4 or RhF5 leaves as fast as its vapour pressure in the model allows at 75 to 125 °C in rev-vdW-DF2; 150 to 225 °C in r²SCAN+rVV10; 125 to 200 °C in optB88-vdW. That rate is an upper bound, and the pressure can be several powers of ten off, so any etching, onset or end of growth there is unsure. Near or below the simulated amounts of F*, DFT's layers rebuild the face or react, so their saturation is unsure, and a real face may go on reacting.", "rev-vdW-DF2": 373.0, "r²SCAN+rVV10": 473.0, "optB88-vdW": 398.0, "RPBE": 348.0}, {"member": "[RhCl(CO)2]2", "note": "With shared crowding, none. The cycles already deposit from 373 K in rev-vdW-DF2 (solid RhSi), 398 K in r²SCAN+rVV10 (solid RhSi), 373 K in optB88-vdW (solid RhSi) and 323 K in RPBE (solid RhSi), and only the favouring of that solid keeps this from counting. How much of it would form wasn't calculated. The precursor's carbon has no sink in the model's main runs, so any that stays shuts the face, and limits the growth by assumption. A lack of deposition by the precursor alone, or a window's upper end, is therefore no sign that it's stable. In the other limit, if its carbon can also become graphite with no barrier, which may be too easy, the precursor alone first goes on depositing at 250 °C in rev-vdW-DF2. Only bare C atoms and chains become graphite, so any other fragments can jam the face, and delay that by over 100 K. RhCl3 (which is assumed to be as volatile as RhI3) leaves as fast as its vapour pressure in the model allows at 475 to 650 °C in rev-vdW-DF2; 550 to 650 °C in r²SCAN+rVV10; 525 to 650 °C in optB88-vdW. That rate is an upper bound, and the pressure can be several powers of ten off, so any etching, onset or end of growth there is unsure. At 225 to 250 °C in rev-vdW-DF2; 275 to 325 °C in r²SCAN+rVV10; 200 to 275 °C in optB88-vdW; 125 to 150 °C in RPBE growth counts as unlimited only because it's over 30 atoms a nm². It may be saturated, since one layer of Si or B can reduce about 70.", "rev-vdW-DF2": 548.0, "r²SCAN+rVV10": 598.0, "optB88-vdW": 548.0, "RPBE": 523.0}, {"member": "[RhCl(PF3)2]2", "note": "None up to 923 K in rev-vdW-DF2, r²SCAN+rVV10 and optB88-vdW. The cycles already deposit from 323 K in rev-vdW-DF2 (solid RhSi), 323 K in r²SCAN+rVV10 (solid RhSi), 323 K in optB88-vdW (solid RhSi) and 323 K in RPBE (solid Rh2Si), and only the favouring of that solid keeps this from counting. How much of it would form wasn't calculated. RhCl3 (which is assumed to be as volatile as RhI3) leaves as fast as its vapour pressure in the model allows at 550 to 625 °C in r²SCAN+rVV10; 525 °C in optB88-vdW. That rate is an upper bound, and the pressure can be several powers of ten off, so any etching, onset or end of growth there is unsure. At 350 to 375 °C in rev-vdW-DF2; 325 to 375 °C in optB88-vdW; 125 to 300 °C in RPBE growth counts as unlimited only because it's over 30 atoms a nm². It may be saturated, since one layer of Si or B can reduce about 70.", "RPBE": 573.0}], "agreement": {"margin": 25.0, "all methods but RPBE": {"on_each_member's_sign": {"agree": 3, "disagree": 0}, "on_each_pair's_order": {"agree": 2, "disagree": 0, "too_close_to_tell": 1}}, "all methods": {"on_each_member's_sign": {"agree": 3, "disagree": 0}, "on_each_pair's_order": {"agree": 2, "disagree": 0, "too_close_to_tell": 1}}, "r²SCAN+rVV10 against rev-vdW-DF2": {"on_each_member's_sign": {"agree": 3, "disagree": 0}, "on_each_pair's_order": {"agree": 2, "disagree": 0, "too_close_to_tell": 1}, "mean_difference": 66.7, "mean_absolute_difference_as_percent_of_the_mean_size": 13.4, "mean_absolute_difference_in_changes_between_members_as_percent_of_their_mean_size": 25.0}, "optB88-vdW against rev-vdW-DF2": {"on_each_member's_sign": {"agree": 3, "disagree": 0}, "on_each_pair's_order": {"agree": 2, "disagree": 0, "too_close_to_tell": 1}, "mean_difference": 0.0, "mean_absolute_difference_as_percent_of_the_mean_size": 3.3, "mean_absolute_difference_in_changes_between_members_as_percent_of_their_mean_size": 25.0}, "RPBE against rev-vdW-DF2": {"on_each_member's_sign": {"agree": 3, "disagree": 0}, "on_each_pair's_order": {"agree": 2, "disagree": 0, "too_close_to_tell": 1}, "mean_absolute_difference_as_percent_of_the_mean_size": 10.0, "mean_absolute_difference_in_changes_between_members_as_percent_of_their_mean_size": 37.5}}}, {"quantity": "the lowest temperature at which the precursor by itself goes on depositing its metal, or a carbide, nitride, oxide or phosphide of it, in K", "methods_and_checks": ["Our own mean-field simulations of thermal ALD on one face of the film, every 25 °C from 50 to 650 °C, with rate constants from plane-wave DFT: rev-vdW-DF2's structures and vibrations, and each functional's single points. Doses are 10 Pa of the precursor for 2 s and 100 Pa of each co-reactant for 10 s. optB88-vdW is close kin to rev-vdW-DF2, and RPBE has no dispersion, which can give a molecule a false barrier to landing. The model has only the film's own surface and buries free carbon only where a quantity says so, so it can miss the decomposition that ends a real window. It assumes that by-products never return, so that an uphill cycle can run, that a dose of Si or B limits itself, and that just one layer of a compound film can react in a cycle, and mixes freely. It also assumes that H and a co-reactant's own species don't crowd the precursor's, though in DFT's layers they do. Many windows rest on that, so a note gives rev-vdW-DF2's value with shared crowding where it differs. Each cycle has its own list of steps, whose choice can change a carbon-bearing precursor's growth hundreds of times, and decide whether there is any. A full layer can jam, since a step's products need their whole size in it, which can give a false lack of growth. Growth can be very sensitive to those sizes: making one residue 7% smaller cut one cycle's a hundredfold, and giving fragments that differ only in H their own sizes, in place of one, moved some onsets by over 200 K, in several functionals alike. Growth counts as the film's where it's near its composition, the precursor doesn't go on depositing with its residues, and no one foreign solid stays favoured, with over one atom a nm² of its foreign elements on the face, through all the doses (in unlimited growth, the precursor's) of the last cycle, or of most of the last ones where they swing. One usually is after some dose, so a real film may be impure. Growth doesn't count as self-limited where a longer dose of the precursor, or of a co-reactant with Al or Zn, was found to raise the deposit steeply, to several layers. All four functionals put every checked deposition from a halide, a carbonyl or RuO4 too far uphill, by about half of its enthalpy's mean size, so a lack of growth, or etching, may be false even where they agree. This model missed our pass mark against published processes (70% of each outcome right, and temperatures within 50 K, better than guessing their median and 75% in order). So did an earlier version, whose cases guided its changes. It ran at its own doses, on flat faces, and is fitted to no case, but wasn't built blind to any. Growth counted, self-limited or not, at any temperature that the paper tried, unless one foreign solid stayed favoured. The figures are rev-vdW-DF2's. Its new cases are too few for a pass. Of 6 processes that grew the metal, it grew it in 3, but all of those are just old cases with one more dose. In 6 that grew an oxide or a nitride, it grew no metal, but nothing else either. For 7 precursors, its temperatures of decomposition were a mean 219 K from the published ones (42% of the absolute temperature; +162 K with its sign), or 120 K (23%; +40 K) if their carbon can become graphite, against 85 K for guessing their median. Many of the published ones are only upper bounds, and one is disputed. On the old cases, which are no test of the changes, it grew the metal in 19 of the 24 that did (RPBE in 4, and rev-vdW-DF2 in 2 if every adsorbate crowds every other), and wrongly in 3 of the 11 that didn't. It was off by 78 K (16%; +58 K) in 18 lowest reported temperatures of growth, against 47 K for guessing, and by 267 K (50%; +255 K) in 8 of decomposition, or 126 K (24%; +37 K) with graphite, against 86 K. Temperatures outside 50 to 650 °C count as those ends, and without graphite 9 of the 15 precursors didn't decompose below 650 °C. Most of the processes that grew the metal burn the ligands of Ru, Rh or Ir, and none confirms the model's growth from a chloride, or of a silicide or an aluminide. The model also missed our pass mark on published processes for Co, Cu, Ni, Pt, W and four nitrides, with no silicide or aluminide among them. They were listed beforehand, but the model was then changed after runs on closely related cycles, and a few weren't calculated. In rev-vdW-DF2 it grew the metal in 13 of 15 that did (7 if every adsorbate crowds every other, and 4 in RPBE), though two of those were only a Cu precursor's own decomposition. The count stayed at 13 until more of nitrogen's steps were added, which made it 14, but that came after these results had been seen, so the gain is no test. It grew the metal in just 2 of 12 more that had been set aside as poorer tests. It grew a conducting nitride in 2 of 10 that did, and only from 450 °C. Of 28 that gave an oxide, another nitride or nothing, it wrongly grew the conductor in 11 (4 with that crowding), and nothing in 14. With O₂ or O₃ as the only co-reactant, all 12 processes of Co, Cu, Ni and W really gave oxides, but it gave the metal in 7. It was off by a mean 122 K (23% of the absolute temperature; +89 K with its sign) in 11 lowest reported temperatures of growth, most of all on the nitrides, against 79 K for guessing their median. In 11 temperatures of decomposition, many only bounds and none on Cu or Ni, it was off by 264 K (51%; +264 K), or 135 K (26%; +84 K) with graphite, against 66 K. Those figures count as 650 °C the 2 that didn't grow below that, and the 7 that didn't decompose (1 with graphite)."], "members": [{"member": "Rh(C2H4)2(acac)", "note": "No temperature can be given in rev-vdW-DF2, r²SCAN+rVV10, optB88-vdW and RPBE. The precursor's carbon has no sink in the model's main runs, so any that stays shuts the face, and limits the growth by assumption. A lack of deposition by the precursor alone, or a window's upper end, is therefore no sign that it's stable. In the other limit, if its carbon can also become graphite with no barrier, which may be too easy, the precursor alone first goes on depositing at 150 °C in rev-vdW-DF2. Only bare C atoms and chains become graphite, so any other fragments can jam the face, and delay that by over 100 K. Near or below the simulated amounts of CHC*, DFT's layers rebuild the face or react, so their saturation is unsure, and a real face may go on reacting."}, {"member": "Rh(Me-amd)(CO)2", "note": "The precursor's carbon has no sink in the model's main runs, so any that stays shuts the face, and limits the growth by assumption. A lack of deposition by the precursor alone, or a window's upper end, is therefore no sign that it's stable. In the other limit, if its carbon can also become graphite with no barrier, which may be too easy, the precursor alone first goes on depositing at 275 °C in rev-vdW-DF2. Only bare C atoms and chains become graphite, so any other fragments can jam the face, and delay that by over 100 K.", "rev-vdW-DF2": 548.0, "r²SCAN+rVV10": 573.0, "optB88-vdW": 548.0, "RPBE": 373.0}, {"member": "Rh(acac)(CO)2", "note": "No temperature can be given in RPBE. The precursor's carbon has no sink in the model's main runs, so any that stays shuts the face, and limits the growth by assumption. A lack of deposition by the precursor alone, or a window's upper end, is therefore no sign that it's stable. In the other limit, if its carbon can also become graphite with no barrier, which may be too easy, the precursor alone first goes on depositing at 150 °C in rev-vdW-DF2. Only bare C atoms and chains become graphite, so any other fragments can jam the face, and delay that by over 100 K. Near or below the simulated amounts of CHC*, DFT's layers rebuild the face or react, so their saturation is unsure, and a real face may go on reacting.", "rev-vdW-DF2": 523.0, "r²SCAN+rVV10": 548.0, "optB88-vdW": 473.0}, {"member": "Rh(acac)(cod)", "note": "No temperature can be given in rev-vdW-DF2, r²SCAN+rVV10, optB88-vdW and RPBE. The precursor's carbon has no sink in the model's main runs, so any that stays shuts the face, and limits the growth by assumption. A lack of deposition by the precursor alone, or a window's upper end, is therefore no sign that it's stable. In the other limit, if its carbon can also become graphite with no barrier, which may be too easy, the precursor alone first goes on depositing at 375 °C in rev-vdW-DF2. Only bare C atoms and chains become graphite, so any other fragments can jam the face, and delay that by over 100 K."}, {"member": "Rh(acac)3", "note": "No temperature can be given in rev-vdW-DF2, r²SCAN+rVV10, optB88-vdW and RPBE. The precursor's carbon has no sink in the model's main runs, so any that stays shuts the face, and limits the growth by assumption. A lack of deposition by the precursor alone, or a window's upper end, is therefore no sign that it's stable. In the other limit, if its carbon can also become graphite with no barrier, which may be too easy, the precursor alone first goes on depositing at 225 °C in rev-vdW-DF2. Only bare C atoms and chains become graphite, so any other fragments can jam the face, and delay that by over 100 K."}, {"member": "Rh(hfac)(CO)2", "note": "No temperature can be given in rev-vdW-DF2, r²SCAN+rVV10, optB88-vdW and RPBE. The precursor's carbon has no sink in the model's main runs, so any that stays shuts the face, and limits the growth by assumption. A lack of deposition by the precursor alone, or a window's upper end, is therefore no sign that it's stable. In the other limit, if its carbon can also become graphite with no barrier, which may be too easy, the precursor alone still stops up to 650 °C in rev-vdW-DF2. Other residues, or fragments that don't reach bare C, can still shut the face, so that is no sign of stability either."}, {"member": "RhCl3", "note": "In rev-vdW-DF2, if it is as volatile as RhI3, RhCl3's dose is over 10,000 times its vapour pressure at 50 to 575 °C, so it would probably just condense there. The model doesn't let it, so any growth there may be false.", "rev-vdW-DF2": 523.0, "r²SCAN+rVV10": 573.0, "optB88-vdW": 523.0, "RPBE": 423.0}, {"member": "RhF6", "note": "None up to 923 K in rev-vdW-DF2, r²SCAN+rVV10, optB88-vdW and RPBE. RhF4 or RhF5 leaves as fast as its vapour pressure in the model allows at 100 °C in rev-vdW-DF2; 150 °C in r²SCAN+rVV10; 150 °C in optB88-vdW. That rate is an upper bound, and the pressure can be several powers of ten off, so any etching, onset or end of growth there is unsure. Near or below the simulated amounts of F*, DFT's layers rebuild the face or react, so their saturation is unsure, and a real face may go on reacting."}, {"member": "[RhCl(CO)2]2", "note": "The precursor's carbon has no sink in the model's main runs, so any that stays shuts the face, and limits the growth by assumption. A lack of deposition by the precursor alone, or a window's upper end, is therefore no sign that it's stable. In the other limit, if its carbon can also become graphite with no barrier, which may be too easy, the precursor alone first goes on depositing at 250 °C in rev-vdW-DF2. Only bare C atoms and chains become graphite, so any other fragments can jam the face, and delay that by over 100 K. RhCl3 (which is assumed to be as volatile as RhI3) leaves as fast as its vapour pressure in the model allows at 475 to 650 °C in rev-vdW-DF2; 550 to 650 °C in r²SCAN+rVV10; 525 to 650 °C in optB88-vdW. That rate is an upper bound, and the pressure can be several powers of ten off, so any etching, onset or end of growth there is unsure.", "rev-vdW-DF2": 523.0, "r²SCAN+rVV10": 573.0, "optB88-vdW": 523.0, "RPBE": 423.0}, {"member": "[RhCl(PF3)2]2", "note": "RhCl3 (which is assumed to be as volatile as RhI3) leaves as fast as its vapour pressure in the model allows at 550 to 625 °C in r²SCAN+rVV10; 525 °C in optB88-vdW. That rate is an upper bound, and the pressure can be several powers of ten off, so any etching, onset or end of growth there is unsure.", "rev-vdW-DF2": 648.0, "r²SCAN+rVV10": 698.0, "optB88-vdW": 623.0, "RPBE": 548.0}], "agreement": {"margin": 25.0, "all methods but RPBE": {"on_each_member's_sign": {"agree": 5, "disagree": 0}, "on_each_pair's_order": {"agree": 4, "disagree": 0, "too_close_to_tell": 6}}, "all methods": {"on_each_member's_sign": {"agree": 5, "disagree": 0}, "on_each_pair's_order": {"agree": 4, "disagree": 0, "too_close_to_tell": 6}}, "r²SCAN+rVV10 against rev-vdW-DF2": {"on_each_member's_sign": {"agree": 5, "disagree": 0}, "on_each_pair's_order": {"agree": 4, "disagree": 0, "too_close_to_tell": 6}, "mean_difference": 40.0, "mean_absolute_difference_as_percent_of_the_mean_size": 7.2, "mean_absolute_difference_in_changes_between_members_as_percent_of_their_mean_size": 27.3}, "optB88-vdW against rev-vdW-DF2": {"on_each_member's_sign": {"agree": 5, "disagree": 0}, "on_each_pair's_order": {"agree": 4, "disagree": 0, "too_close_to_tell": 6}, "mean_difference": -15.0, "mean_absolute_difference_as_percent_of_the_mean_size": 2.7, "mean_absolute_difference_in_changes_between_members_as_percent_of_their_mean_size": 45.5}, "RPBE against rev-vdW-DF2": {"on_each_member's_sign": {"agree": 4, "disagree": 0}, "on_each_pair's_order": {"agree": 3, "disagree": 0, "too_close_to_tell": 3}, "mean_difference": -119.0, "mean_absolute_difference_as_percent_of_the_mean_size": 21.2, "mean_absolute_difference_in_changes_between_members_as_percent_of_their_mean_size": 56.2}}}, {"quantity": "the lowest temperature at which one dose of the precursor by itself leaves a C atom a nm² in broken ligands, in K", "methods_and_checks": ["Our own mean-field simulations of thermal ALD on one face of the film, every 25 °C from 50 to 650 °C, with rate constants from plane-wave DFT: rev-vdW-DF2's structures and vibrations, and each functional's single points. Doses are 10 Pa of the precursor for 2 s and 100 Pa of each co-reactant for 10 s. optB88-vdW is close kin to rev-vdW-DF2, and RPBE has no dispersion, which can give a molecule a false barrier to landing. The model has only the film's own surface and buries free carbon only where a quantity says so, so it can miss the decomposition that ends a real window. It assumes that by-products never return, so that an uphill cycle can run, that a dose of Si or B limits itself, and that just one layer of a compound film can react in a cycle, and mixes freely. It also assumes that H and a co-reactant's own species don't crowd the precursor's, though in DFT's layers they do. Many windows rest on that, so a note gives rev-vdW-DF2's value with shared crowding where it differs. Each cycle has its own list of steps, whose choice can change a carbon-bearing precursor's growth hundreds of times, and decide whether there is any. A full layer can jam, since a step's products need their whole size in it, which can give a false lack of growth. Growth can be very sensitive to those sizes: making one residue 7% smaller cut one cycle's a hundredfold, and giving fragments that differ only in H their own sizes, in place of one, moved some onsets by over 200 K, in several functionals alike. Growth counts as the film's where it's near its composition, the precursor doesn't go on depositing with its residues, and no one foreign solid stays favoured, with over one atom a nm² of its foreign elements on the face, through all the doses (in unlimited growth, the precursor's) of the last cycle, or of most of the last ones where they swing. One usually is after some dose, so a real film may be impure. Growth doesn't count as self-limited where a longer dose of the precursor, or of a co-reactant with Al or Zn, was found to raise the deposit steeply, to several layers. All four functionals put every checked deposition from a halide, a carbonyl or RuO4 too far uphill, by about half of its enthalpy's mean size, so a lack of growth, or etching, may be false even where they agree. This model missed our pass mark against published processes (70% of each outcome right, and temperatures within 50 K, better than guessing their median and 75% in order). So did an earlier version, whose cases guided its changes. It ran at its own doses, on flat faces, and is fitted to no case, but wasn't built blind to any. Growth counted, self-limited or not, at any temperature that the paper tried, unless one foreign solid stayed favoured. The figures are rev-vdW-DF2's. Its new cases are too few for a pass. Of 6 processes that grew the metal, it grew it in 3, but all of those are just old cases with one more dose. In 6 that grew an oxide or a nitride, it grew no metal, but nothing else either. For 7 precursors, its temperatures of decomposition were a mean 219 K from the published ones (42% of the absolute temperature; +162 K with its sign), or 120 K (23%; +40 K) if their carbon can become graphite, against 85 K for guessing their median. Many of the published ones are only upper bounds, and one is disputed. On the old cases, which are no test of the changes, it grew the metal in 19 of the 24 that did (RPBE in 4, and rev-vdW-DF2 in 2 if every adsorbate crowds every other), and wrongly in 3 of the 11 that didn't. It was off by 78 K (16%; +58 K) in 18 lowest reported temperatures of growth, against 47 K for guessing, and by 267 K (50%; +255 K) in 8 of decomposition, or 126 K (24%; +37 K) with graphite, against 86 K. Temperatures outside 50 to 650 °C count as those ends, and without graphite 9 of the 15 precursors didn't decompose below 650 °C. Most of the processes that grew the metal burn the ligands of Ru, Rh or Ir, and none confirms the model's growth from a chloride, or of a silicide or an aluminide. The model also missed our pass mark on published processes for Co, Cu, Ni, Pt, W and four nitrides, with no silicide or aluminide among them. They were listed beforehand, but the model was then changed after runs on closely related cycles, and a few weren't calculated. In rev-vdW-DF2 it grew the metal in 13 of 15 that did (7 if every adsorbate crowds every other, and 4 in RPBE), though two of those were only a Cu precursor's own decomposition. The count stayed at 13 until more of nitrogen's steps were added, which made it 14, but that came after these results had been seen, so the gain is no test. It grew the metal in just 2 of 12 more that had been set aside as poorer tests. It grew a conducting nitride in 2 of 10 that did, and only from 450 °C. Of 28 that gave an oxide, another nitride or nothing, it wrongly grew the conductor in 11 (4 with that crowding), and nothing in 14. With O₂ or O₃ as the only co-reactant, all 12 processes of Co, Cu, Ni and W really gave oxides, but it gave the metal in 7. It was off by a mean 122 K (23% of the absolute temperature; +89 K with its sign) in 11 lowest reported temperatures of growth, most of all on the nitrides, against 79 K for guessing their median. In 11 temperatures of decomposition, many only bounds and none on Cu or Ni, it was off by 264 K (51%; +264 K), or 135 K (26%; +84 K) with graphite, against 66 K. Those figures count as 650 °C the 2 that didn't grow below that, and the 7 that didn't decompose (1 with graphite)."], "members": [{"member": "Rh(C2H4)2(acac)", "note": "None up to 923 K in RPBE. Perhaps lower in rev-vdW-DF2, r²SCAN+rVV10 and optB88-vdW. The precursor's carbon has no sink in the model's main runs, so any that stays shuts the face, and limits the growth by assumption. A lack of deposition by the precursor alone, or a window's upper end, is therefore no sign that it's stable. In the other limit, if its carbon can also become graphite with no barrier, which may be too easy, the precursor alone first goes on depositing at 150 °C in rev-vdW-DF2. Only bare C atoms and chains become graphite, so any other fragments can jam the face, and delay that by over 100 K. Near or below the simulated amounts of CHC*, DFT's layers rebuild the face or react, so their saturation is unsure, and a real face may go on reacting.", "rev-vdW-DF2": 323.0, "r²SCAN+rVV10": 323.0, "optB88-vdW": 323.0}, {"member": "Rh(Me-amd)(CO)2", "note": "Perhaps lower in rev-vdW-DF2, r²SCAN+rVV10, optB88-vdW and RPBE. The precursor's carbon has no sink in the model's main runs, so any that stays shuts the face, and limits the growth by assumption. A lack of deposition by the precursor alone, or a window's upper end, is therefore no sign that it's stable. In the other limit, if its carbon can also become graphite with no barrier, which may be too easy, the precursor alone first goes on depositing at 275 °C in rev-vdW-DF2. Only bare C atoms and chains become graphite, so any other fragments can jam the face, and delay that by over 100 K.", "rev-vdW-DF2": 323.0, "r²SCAN+rVV10": 323.0, "optB88-vdW": 323.0, "RPBE": 323.0}, {"member": "Rh(acac)(CO)2", "note": "Perhaps lower in rev-vdW-DF2, r²SCAN+rVV10, optB88-vdW and RPBE. The precursor's carbon has no sink in the model's main runs, so any that stays shuts the face, and limits the growth by assumption. A lack of deposition by the precursor alone, or a window's upper end, is therefore no sign that it's stable. In the other limit, if its carbon can also become graphite with no barrier, which may be too easy, the precursor alone first goes on depositing at 150 °C in rev-vdW-DF2. Only bare C atoms and chains become graphite, so any other fragments can jam the face, and delay that by over 100 K. Near or below the simulated amounts of CHC*, DFT's layers rebuild the face or react, so their saturation is unsure, and a real face may go on reacting.", "rev-vdW-DF2": 323.0, "r²SCAN+rVV10": 323.0, "optB88-vdW": 323.0, "RPBE": 323.0}, {"member": "Rh(acac)(cod)", "note": "None up to 923 K in RPBE. Perhaps lower in rev-vdW-DF2, r²SCAN+rVV10 and optB88-vdW. The precursor's carbon has no sink in the model's main runs, so any that stays shuts the face, and limits the growth by assumption. A lack of deposition by the precursor alone, or a window's upper end, is therefore no sign that it's stable. In the other limit, if its carbon can also become graphite with no barrier, which may be too easy, the precursor alone first goes on depositing at 375 °C in rev-vdW-DF2. Only bare C atoms and chains become graphite, so any other fragments can jam the face, and delay that by over 100 K.", "rev-vdW-DF2": 323.0, "r²SCAN+rVV10": 323.0, "optB88-vdW": 323.0}, {"member": "Rh(acac)3", "note": "None up to 923 K in RPBE. Perhaps lower in rev-vdW-DF2, r²SCAN+rVV10 and optB88-vdW. The precursor's carbon has no sink in the model's main runs, so any that stays shuts the face, and limits the growth by assumption. A lack of deposition by the precursor alone, or a window's upper end, is therefore no sign that it's stable. In the other limit, if its carbon can also become graphite with no barrier, which may be too easy, the precursor alone first goes on depositing at 225 °C in rev-vdW-DF2. Only bare C atoms and chains become graphite, so any other fragments can jam the face, and delay that by over 100 K.", "rev-vdW-DF2": 323.0, "r²SCAN+rVV10": 323.0, "optB88-vdW": 323.0}, {"member": "Rh(hfac)(CO)2", "note": "Perhaps lower in rev-vdW-DF2 and optB88-vdW. The precursor's carbon has no sink in the model's main runs, so any that stays shuts the face, and limits the growth by assumption. A lack of deposition by the precursor alone, or a window's upper end, is therefore no sign that it's stable. In the other limit, if its carbon can also become graphite with no barrier, which may be too easy, the precursor alone still stops up to 650 °C in rev-vdW-DF2. Other residues, or fragments that don't reach bare C, can still shut the face, so that is no sign of stability either.", "rev-vdW-DF2": 323.0, "r²SCAN+rVV10": 348.0, "optB88-vdW": 323.0, "RPBE": 498.0}, {"member": "[RhCl(CO)2]2", "note": "None up to 923 K in rev-vdW-DF2, r²SCAN+rVV10, optB88-vdW and RPBE. The precursor's carbon has no sink in the model's main runs, so any that stays shuts the face, and limits the growth by assumption. A lack of deposition by the precursor alone, or a window's upper end, is therefore no sign that it's stable. In the other limit, if its carbon can also become graphite with no barrier, which may be too easy, the precursor alone first goes on depositing at 250 °C in rev-vdW-DF2. Only bare C atoms and chains become graphite, so any other fragments can jam the face, and delay that by over 100 K. RhCl3 (which is assumed to be as volatile as RhI3) leaves as fast as its vapour pressure in the model allows at 475 to 650 °C in rev-vdW-DF2; 550 to 650 °C in r²SCAN+rVV10; 525 to 650 °C in optB88-vdW. That rate is an upper bound, and the pressure can be several powers of ten off, so any etching, onset or end of growth there is unsure."}], "agreement": {"margin": 25.0, "all methods but RPBE": {"on_each_member's_sign": {"agree": 6, "disagree": 0}, "on_each_pair's_order": {"agree": 0, "disagree": 0, "too_close_to_tell": 15}}, "all methods": {"on_each_member's_sign": {"agree": 6, "disagree": 0}, "on_each_pair's_order": {"agree": 0, "disagree": 0, "too_close_to_tell": 15}}, "r²SCAN+rVV10 against rev-vdW-DF2": {"on_each_member's_sign": {"agree": 6, "disagree": 0}, "on_each_pair's_order": {"agree": 0, "disagree": 0, "too_close_to_tell": 15}, "mean_difference": 4.17, "mean_absolute_difference_as_percent_of_the_mean_size": 1.3, "mean_absolute_difference_in_changes_between_members_as_percent_of_their_mean_size": null}, "optB88-vdW against rev-vdW-DF2": {"on_each_member's_sign": {"agree": 6, "disagree": 0}, "on_each_pair's_order": {"agree": 0, "disagree": 0, "too_close_to_tell": 15}, "mean_difference": 0.0, "mean_absolute_difference_as_percent_of_the_mean_size": 0.0, "mean_absolute_difference_in_changes_between_members_as_percent_of_their_mean_size": null}, "RPBE against rev-vdW-DF2": {"on_each_member's_sign": {"agree": 3, "disagree": 0}, "on_each_pair's_order": {"agree": 0, "disagree": 0, "too_close_to_tell": 3}, "mean_difference": 58.3, "mean_absolute_difference_as_percent_of_the_mean_size": 18.1, "mean_absolute_difference_in_changes_between_members_as_percent_of_their_mean_size": null}}}, {"quantity": "the lowest temperature at which the precursor by itself goes on depositing if its carbon can also become graphite with no barrier, in K", "methods_and_checks": ["Our own mean-field simulations of thermal ALD on one face of the film, every 25 °C from 50 to 650 °C, with rate constants from plane-wave DFT: rev-vdW-DF2's structures and vibrations, and each functional's single points. Doses are 10 Pa of the precursor for 2 s and 100 Pa of each co-reactant for 10 s. optB88-vdW is close kin to rev-vdW-DF2, and RPBE has no dispersion, which can give a molecule a false barrier to landing. The model has only the film's own surface and buries free carbon only where a quantity says so, so it can miss the decomposition that ends a real window. It assumes that by-products never return, so that an uphill cycle can run, that a dose of Si or B limits itself, and that just one layer of a compound film can react in a cycle, and mixes freely. It also assumes that H and a co-reactant's own species don't crowd the precursor's, though in DFT's layers they do. Many windows rest on that, so a note gives rev-vdW-DF2's value with shared crowding where it differs. Each cycle has its own list of steps, whose choice can change a carbon-bearing precursor's growth hundreds of times, and decide whether there is any. A full layer can jam, since a step's products need their whole size in it, which can give a false lack of growth. Growth can be very sensitive to those sizes: making one residue 7% smaller cut one cycle's a hundredfold, and giving fragments that differ only in H their own sizes, in place of one, moved some onsets by over 200 K, in several functionals alike. Growth counts as the film's where it's near its composition, the precursor doesn't go on depositing with its residues, and no one foreign solid stays favoured, with over one atom a nm² of its foreign elements on the face, through all the doses (in unlimited growth, the precursor's) of the last cycle, or of most of the last ones where they swing. One usually is after some dose, so a real film may be impure. Growth doesn't count as self-limited where a longer dose of the precursor, or of a co-reactant with Al or Zn, was found to raise the deposit steeply, to several layers. All four functionals put every checked deposition from a halide, a carbonyl or RuO4 too far uphill, by about half of its enthalpy's mean size, so a lack of growth, or etching, may be false even where they agree. This model missed our pass mark against published processes (70% of each outcome right, and temperatures within 50 K, better than guessing their median and 75% in order). So did an earlier version, whose cases guided its changes. It ran at its own doses, on flat faces, and is fitted to no case, but wasn't built blind to any. Growth counted, self-limited or not, at any temperature that the paper tried, unless one foreign solid stayed favoured. The figures are rev-vdW-DF2's. Its new cases are too few for a pass. Of 6 processes that grew the metal, it grew it in 3, but all of those are just old cases with one more dose. In 6 that grew an oxide or a nitride, it grew no metal, but nothing else either. For 7 precursors, its temperatures of decomposition were a mean 219 K from the published ones (42% of the absolute temperature; +162 K with its sign), or 120 K (23%; +40 K) if their carbon can become graphite, against 85 K for guessing their median. Many of the published ones are only upper bounds, and one is disputed. On the old cases, which are no test of the changes, it grew the metal in 19 of the 24 that did (RPBE in 4, and rev-vdW-DF2 in 2 if every adsorbate crowds every other), and wrongly in 3 of the 11 that didn't. It was off by 78 K (16%; +58 K) in 18 lowest reported temperatures of growth, against 47 K for guessing, and by 267 K (50%; +255 K) in 8 of decomposition, or 126 K (24%; +37 K) with graphite, against 86 K. Temperatures outside 50 to 650 °C count as those ends, and without graphite 9 of the 15 precursors didn't decompose below 650 °C. Most of the processes that grew the metal burn the ligands of Ru, Rh or Ir, and none confirms the model's growth from a chloride, or of a silicide or an aluminide. The model also missed our pass mark on published processes for Co, Cu, Ni, Pt, W and four nitrides, with no silicide or aluminide among them. They were listed beforehand, but the model was then changed after runs on closely related cycles, and a few weren't calculated. In rev-vdW-DF2 it grew the metal in 13 of 15 that did (7 if every adsorbate crowds every other, and 4 in RPBE), though two of those were only a Cu precursor's own decomposition. The count stayed at 13 until more of nitrogen's steps were added, which made it 14, but that came after these results had been seen, so the gain is no test. It grew the metal in just 2 of 12 more that had been set aside as poorer tests. It grew a conducting nitride in 2 of 10 that did, and only from 450 °C. Of 28 that gave an oxide, another nitride or nothing, it wrongly grew the conductor in 11 (4 with that crowding), and nothing in 14. With O₂ or O₃ as the only co-reactant, all 12 processes of Co, Cu, Ni and W really gave oxides, but it gave the metal in 7. It was off by a mean 122 K (23% of the absolute temperature; +89 K with its sign) in 11 lowest reported temperatures of growth, most of all on the nitrides, against 79 K for guessing their median. In 11 temperatures of decomposition, many only bounds and none on Cu or Ni, it was off by 264 K (51%; +264 K), or 135 K (26%; +84 K) with graphite, against 66 K. Those figures count as 650 °C the 2 that didn't grow below that, and the 7 that didn't decompose (1 with graphite)."], "members": [{"member": "Rh(C2H4)2(acac)", "note": "No temperature can be given in RPBE. The precursor's carbon has no sink in the model's main runs, so any that stays shuts the face, and limits the growth by assumption. A lack of deposition by the precursor alone, or a window's upper end, is therefore no sign that it's stable. In the other limit, if its carbon can also become graphite with no barrier, which may be too easy, the precursor alone first goes on depositing at 150 °C in rev-vdW-DF2. Only bare C atoms and chains become graphite, so any other fragments can jam the face, and delay that by over 100 K. Near or below the simulated amounts of CHC*, DFT's layers rebuild the face or react, so their saturation is unsure, and a real face may go on reacting.", "rev-vdW-DF2": 423.0, "r²SCAN+rVV10": 448.0, "optB88-vdW": 423.0}, {"member": "Rh(Me-amd)(CO)2", "note": "The precursor's carbon has no sink in the model's main runs, so any that stays shuts the face, and limits the growth by assumption. A lack of deposition by the precursor alone, or a window's upper end, is therefore no sign that it's stable. In the other limit, if its carbon can also become graphite with no barrier, which may be too easy, the precursor alone first goes on depositing at 275 °C in rev-vdW-DF2. Only bare C atoms and chains become graphite, so any other fragments can jam the face, and delay that by over 100 K.", "rev-vdW-DF2": 548.0, "r²SCAN+rVV10": 573.0, "optB88-vdW": 548.0, "RPBE": 373.0}, {"member": "Rh(acac)(CO)2", "note": "The precursor's carbon has no sink in the model's main runs, so any that stays shuts the face, and limits the growth by assumption. A lack of deposition by the precursor alone, or a window's upper end, is therefore no sign that it's stable. In the other limit, if its carbon can also become graphite with no barrier, which may be too easy, the precursor alone first goes on depositing at 150 °C in rev-vdW-DF2. Only bare C atoms and chains become graphite, so any other fragments can jam the face, and delay that by over 100 K. Near or below the simulated amounts of CHC*, DFT's layers rebuild the face or react, so their saturation is unsure, and a real face may go on reacting.", "rev-vdW-DF2": 423.0, "r²SCAN+rVV10": 448.0, "optB88-vdW": 423.0, "RPBE": 423.0}, {"member": "Rh(acac)(cod)", "note": "No temperature can be given in RPBE. The precursor's carbon has no sink in the model's main runs, so any that stays shuts the face, and limits the growth by assumption. A lack of deposition by the precursor alone, or a window's upper end, is therefore no sign that it's stable. In the other limit, if its carbon can also become graphite with no barrier, which may be too easy, the precursor alone first goes on depositing at 375 °C in rev-vdW-DF2. Only bare C atoms and chains become graphite, so any other fragments can jam the face, and delay that by over 100 K.", "rev-vdW-DF2": 648.0, "r²SCAN+rVV10": 673.0, "optB88-vdW": 723.0}, {"member": "Rh(acac)3", "note": "No temperature can be given in RPBE. The precursor's carbon has no sink in the model's main runs, so any that stays shuts the face, and limits the growth by assumption. A lack of deposition by the precursor alone, or a window's upper end, is therefore no sign that it's stable. In the other limit, if its carbon can also become graphite with no barrier, which may be too easy, the precursor alone first goes on depositing at 225 °C in rev-vdW-DF2. Only bare C atoms and chains become graphite, so any other fragments can jam the face, and delay that by over 100 K.", "rev-vdW-DF2": 498.0, "r²SCAN+rVV10": 498.0, "optB88-vdW": 473.0}, {"member": "Rh(hfac)(CO)2", "note": "No temperature can be given in rev-vdW-DF2, r²SCAN+rVV10, optB88-vdW and RPBE. The precursor's carbon has no sink in the model's main runs, so any that stays shuts the face, and limits the growth by assumption. A lack of deposition by the precursor alone, or a window's upper end, is therefore no sign that it's stable. In the other limit, if its carbon can also become graphite with no barrier, which may be too easy, the precursor alone still stops up to 650 °C in rev-vdW-DF2. Other residues, or fragments that don't reach bare C, can still shut the face, so that is no sign of stability either."}, {"member": "[RhCl(CO)2]2", "note": "The precursor's carbon has no sink in the model's main runs, so any that stays shuts the face, and limits the growth by assumption. A lack of deposition by the precursor alone, or a window's upper end, is therefore no sign that it's stable. In the other limit, if its carbon can also become graphite with no barrier, which may be too easy, the precursor alone first goes on depositing at 250 °C in rev-vdW-DF2. Only bare C atoms and chains become graphite, so any other fragments can jam the face, and delay that by over 100 K. RhCl3 (which is assumed to be as volatile as RhI3) leaves as fast as its vapour pressure in the model allows at 475 to 650 °C in rev-vdW-DF2; 550 to 650 °C in r²SCAN+rVV10; 525 to 650 °C in optB88-vdW. That rate is an upper bound, and the pressure can be several powers of ten off, so any etching, onset or end of growth there is unsure.", "rev-vdW-DF2": 523.0, "r²SCAN+rVV10": 573.0, "optB88-vdW": 523.0, "RPBE": 423.0}], "agreement": {"margin": 25.0, "all methods but RPBE": {"on_each_member's_sign": {"agree": 6, "disagree": 0}, "on_each_pair's_order": {"agree": 12, "disagree": 0, "too_close_to_tell": 3}}, "all methods": {"on_each_member's_sign": {"agree": 6, "disagree": 0}, "on_each_pair's_order": {"agree": 10, "disagree": 1, "too_close_to_tell": 4}}, "r²SCAN+rVV10 against rev-vdW-DF2": {"on_each_member's_sign": {"agree": 6, "disagree": 0}, "on_each_pair's_order": {"agree": 12, "disagree": 0, "too_close_to_tell": 3}, "mean_difference": 25.0, "mean_absolute_difference_as_percent_of_the_mean_size": 4.9, "mean_absolute_difference_in_changes_between_members_as_percent_of_their_mean_size": 16.4}, "optB88-vdW against rev-vdW-DF2": {"on_each_member's_sign": {"agree": 6, "disagree": 0}, "on_each_pair's_order": {"agree": 12, "disagree": 0, "too_close_to_tell": 3}, "mean_difference": 8.33, "mean_absolute_difference_as_percent_of_the_mean_size": 3.3, "mean_absolute_difference_in_changes_between_members_as_percent_of_their_mean_size": 32.8}, "RPBE against rev-vdW-DF2": {"on_each_member's_sign": {"agree": 3, "disagree": 0}, "on_each_pair's_order": {"agree": 0, "disagree": 1, "too_close_to_tell": 2}, "mean_difference": -91.7, "mean_absolute_difference_as_percent_of_the_mean_size": 18.4, "mean_absolute_difference_in_changes_between_members_as_percent_of_their_mean_size": 140.0}}}, {"quantity": "the width of the film's window of self-limited growth up to 400 °C, in K (25 for each temperature in it)", "methods_and_checks": ["Our own mean-field simulations of thermal ALD on one face of the film, every 25 °C from 50 to 650 °C, with rate constants from plane-wave DFT: rev-vdW-DF2's structures and vibrations, and each functional's single points. Doses are 10 Pa of the precursor for 2 s and 100 Pa of each co-reactant for 10 s. optB88-vdW is close kin to rev-vdW-DF2, and RPBE has no dispersion, which can give a molecule a false barrier to landing. The model has only the film's own surface and buries free carbon only where a quantity says so, so it can miss the decomposition that ends a real window. It assumes that by-products never return, so that an uphill cycle can run, that a dose of Si or B limits itself, and that just one layer of a compound film can react in a cycle, and mixes freely. It also assumes that H and a co-reactant's own species don't crowd the precursor's, though in DFT's layers they do. Many windows rest on that, so a note gives rev-vdW-DF2's value with shared crowding where it differs. Each cycle has its own list of steps, whose choice can change a carbon-bearing precursor's growth hundreds of times, and decide whether there is any. A full layer can jam, since a step's products need their whole size in it, which can give a false lack of growth. Growth can be very sensitive to those sizes: making one residue 7% smaller cut one cycle's a hundredfold, and giving fragments that differ only in H their own sizes, in place of one, moved some onsets by over 200 K, in several functionals alike. Growth counts as the film's where it's near its composition, the precursor doesn't go on depositing with its residues, and no one foreign solid stays favoured, with over one atom a nm² of its foreign elements on the face, through all the doses (in unlimited growth, the precursor's) of the last cycle, or of most of the last ones where they swing. One usually is after some dose, so a real film may be impure. Growth doesn't count as self-limited where a longer dose of the precursor, or of a co-reactant with Al or Zn, was found to raise the deposit steeply, to several layers. All four functionals put every checked deposition from a halide, a carbonyl or RuO4 too far uphill, by about half of its enthalpy's mean size, so a lack of growth, or etching, may be false even where they agree. This model missed our pass mark against published processes (70% of each outcome right, and temperatures within 50 K, better than guessing their median and 75% in order). So did an earlier version, whose cases guided its changes. It ran at its own doses, on flat faces, and is fitted to no case, but wasn't built blind to any. Growth counted, self-limited or not, at any temperature that the paper tried, unless one foreign solid stayed favoured. The figures are rev-vdW-DF2's. Its new cases are too few for a pass. Of 6 processes that grew the metal, it grew it in 3, but all of those are just old cases with one more dose. In 6 that grew an oxide or a nitride, it grew no metal, but nothing else either. For 7 precursors, its temperatures of decomposition were a mean 219 K from the published ones (42% of the absolute temperature; +162 K with its sign), or 120 K (23%; +40 K) if their carbon can become graphite, against 85 K for guessing their median. Many of the published ones are only upper bounds, and one is disputed. On the old cases, which are no test of the changes, it grew the metal in 19 of the 24 that did (RPBE in 4, and rev-vdW-DF2 in 2 if every adsorbate crowds every other), and wrongly in 3 of the 11 that didn't. It was off by 78 K (16%; +58 K) in 18 lowest reported temperatures of growth, against 47 K for guessing, and by 267 K (50%; +255 K) in 8 of decomposition, or 126 K (24%; +37 K) with graphite, against 86 K. Temperatures outside 50 to 650 °C count as those ends, and without graphite 9 of the 15 precursors didn't decompose below 650 °C. Most of the processes that grew the metal burn the ligands of Ru, Rh or Ir, and none confirms the model's growth from a chloride, or of a silicide or an aluminide. The model also missed our pass mark on published processes for Co, Cu, Ni, Pt, W and four nitrides, with no silicide or aluminide among them. They were listed beforehand, but the model was then changed after runs on closely related cycles, and a few weren't calculated. In rev-vdW-DF2 it grew the metal in 13 of 15 that did (7 if every adsorbate crowds every other, and 4 in RPBE), though two of those were only a Cu precursor's own decomposition. The count stayed at 13 until more of nitrogen's steps were added, which made it 14, but that came after these results had been seen, so the gain is no test. It grew the metal in just 2 of 12 more that had been set aside as poorer tests. It grew a conducting nitride in 2 of 10 that did, and only from 450 °C. Of 28 that gave an oxide, another nitride or nothing, it wrongly grew the conductor in 11 (4 with that crowding), and nothing in 14. With O₂ or O₃ as the only co-reactant, all 12 processes of Co, Cu, Ni and W really gave oxides, but it gave the metal in 7. It was off by a mean 122 K (23% of the absolute temperature; +89 K with its sign) in 11 lowest reported temperatures of growth, most of all on the nitrides, against 79 K for guessing their median. In 11 temperatures of decomposition, many only bounds and none on Cu or Ni, it was off by 264 K (51%; +264 K), or 135 K (26%; +84 K) with graphite, against 66 K. Those figures count as 650 °C the 2 that didn't grow below that, and the 7 that didn't decompose (1 with graphite)."], "members": [{"member": "Rh(C2H4)2(acac)", "note": "The precursor's carbon has no sink in the model's main runs, so any that stays shuts the face, and limits the growth by assumption. A lack of deposition by the precursor alone, or a window's upper end, is therefore no sign that it's stable. In the other limit, if its carbon can also become graphite with no barrier, which may be too easy, the precursor alone first goes on depositing at 150 °C in rev-vdW-DF2. Only bare C atoms and chains become graphite, so any other fragments can jam the face, and delay that by over 100 K. Near or below the simulated amounts of CHC*, DFT's layers rebuild the face or react, so their saturation is unsure, and a real face may go on reacting.", "rev-vdW-DF2": 0.0, "r²SCAN+rVV10": 0.0, "optB88-vdW": 0.0, "RPBE": 0.0}, {"member": "Rh(Me-amd)(CO)2", "note": "The precursor's carbon has no sink in the model's main runs, so any that stays shuts the face, and limits the growth by assumption. A lack of deposition by the precursor alone, or a window's upper end, is therefore no sign that it's stable. In the other limit, if its carbon can also become graphite with no barrier, which may be too easy, the precursor alone first goes on depositing at 275 °C in rev-vdW-DF2. Only bare C atoms and chains become graphite, so any other fragments can jam the face, and delay that by over 100 K. Growth counts as self-limited at 300 °C in rev-vdW-DF2; 150 to 375 °C in RPBE, though it's unlimited at a lower temperature. Only thresholds tell the two apart, so it may still rise in step with the dose.", "rev-vdW-DF2": 0.0, "r²SCAN+rVV10": 0.0, "optB88-vdW": 0.0, "RPBE": 0.0}, {"member": "Rh(acac)(CO)2", "note": "The precursor's carbon has no sink in the model's main runs, so any that stays shuts the face, and limits the growth by assumption. A lack of deposition by the precursor alone, or a window's upper end, is therefore no sign that it's stable. In the other limit, if its carbon can also become graphite with no barrier, which may be too easy, the precursor alone first goes on depositing at 150 °C in rev-vdW-DF2. Only bare C atoms and chains become graphite, so any other fragments can jam the face, and delay that by over 100 K. Near or below the simulated amounts of CHC*, DFT's layers rebuild the face or react, so their saturation is unsure, and a real face may go on reacting.", "rev-vdW-DF2": 0.0, "r²SCAN+rVV10": 0.0, "optB88-vdW": 0.0, "RPBE": 0.0}, {"member": "Rh(acac)(cod)", "note": "The precursor's carbon has no sink in the model's main runs, so any that stays shuts the face, and limits the growth by assumption. A lack of deposition by the precursor alone, or a window's upper end, is therefore no sign that it's stable. In the other limit, if its carbon can also become graphite with no barrier, which may be too easy, the precursor alone first goes on depositing at 375 °C in rev-vdW-DF2. Only bare C atoms and chains become graphite, so any other fragments can jam the face, and delay that by over 100 K.", "rev-vdW-DF2": 0.0, "r²SCAN+rVV10": 0.0, "optB88-vdW": 0.0, "RPBE": 0.0}, {"member": "Rh(acac)3", "note": "The precursor's carbon has no sink in the model's main runs, so any that stays shuts the face, and limits the growth by assumption. A lack of deposition by the precursor alone, or a window's upper end, is therefore no sign that it's stable. In the other limit, if its carbon can also become graphite with no barrier, which may be too easy, the precursor alone first goes on depositing at 225 °C in rev-vdW-DF2. Only bare C atoms and chains become graphite, so any other fragments can jam the face, and delay that by over 100 K.", "rev-vdW-DF2": 0.0, "r²SCAN+rVV10": 0.0, "optB88-vdW": 0.0, "RPBE": 0.0}, {"member": "Rh(hfac)(CO)2", "note": "The precursor's carbon has no sink in the model's main runs, so any that stays shuts the face, and limits the growth by assumption. A lack of deposition by the precursor alone, or a window's upper end, is therefore no sign that it's stable. In the other limit, if its carbon can also become graphite with no barrier, which may be too easy, the precursor alone still stops up to 650 °C in rev-vdW-DF2. Other residues, or fragments that don't reach bare C, can still shut the face, so that is no sign of stability either.", "rev-vdW-DF2": 0.0, "r²SCAN+rVV10": 0.0, "optB88-vdW": 0.0, "RPBE": 0.0}, {"member": "RhCl3", "note": "With shared crowding, 0 K. At 325 °C rev-vdW-DF2 favours solid Rh3Si4 after Si2H6, by 1.53 eV an atom. The model keeps such atoms on top, for another dose to remove, so a real film may be less pure, or that solid. In rev-vdW-DF2, if it is as volatile as RhI3, RhCl3's dose is over 10,000 times its vapour pressure at 50 to 575 °C, so it would probably just condense there. The model doesn't let it, so any growth there may be false. At 75 °C in rev-vdW-DF2; 100 °C in r²SCAN+rVV10; 50 °C in optB88-vdW the cycles don't settle, but swing, and their mean is given. Such swings need the model's uniform layer, and may not be real."}, {"member": "RhF6", "note": "With shared crowding, 25 K. At 250 °C rev-vdW-DF2 favours solid RhF3 after RhF6, by 0.69 eV an atom; and Rh3Si4 after Si2H6, by 1.55 eV an atom. The model keeps such atoms on top, for another dose to remove, so a real film may be less pure, or that solid. RhF4 or RhF5 leaves as fast as its vapour pressure in the model allows at 75 to 125 °C in rev-vdW-DF2; 150 to 225 °C in r²SCAN+rVV10; 125 to 200 °C in optB88-vdW. That rate is an upper bound, and the pressure can be several powers of ten off, so any etching, onset or end of growth there is unsure. Near or below the simulated amounts of F*, DFT's layers rebuild the face or react, so their saturation is unsure, and a real face may go on reacting.", "rev-vdW-DF2": 325.0, "r²SCAN+rVV10": 225.0, "optB88-vdW": 300.0, "RPBE": 350.0}, {"member": "[RhCl(CO)2]2", "note": "The precursor's carbon has no sink in the model's main runs, so any that stays shuts the face, and limits the growth by assumption. A lack of deposition by the precursor alone, or a window's upper end, is therefore no sign that it's stable. In the other limit, if its carbon can also become graphite with no barrier, which may be too easy, the precursor alone first goes on depositing at 250 °C in rev-vdW-DF2. Only bare C atoms and chains become graphite, so any other fragments can jam the face, and delay that by over 100 K. RhCl3 (which is assumed to be as volatile as RhI3) leaves as fast as its vapour pressure in the model allows at 475 to 650 °C in rev-vdW-DF2; 550 to 650 °C in r²SCAN+rVV10; 525 to 650 °C in optB88-vdW. That rate is an upper bound, and the pressure can be several powers of ten off, so any etching, onset or end of growth there is unsure. At 225 to 250 °C in rev-vdW-DF2; 275 to 325 °C in r²SCAN+rVV10; 200 to 275 °C in optB88-vdW; 125 to 150 °C in RPBE growth counts as unlimited only because it's over 30 atoms a nm². It may be saturated, since one layer of Si or B can reduce about 70.", "rev-vdW-DF2": 0.0, "r²SCAN+rVV10": 0.0, "optB88-vdW": 0.0, "RPBE": 0.0}, {"member": "[RhCl(PF3)2]2", "note": "RhCl3 (which is assumed to be as volatile as RhI3) leaves as fast as its vapour pressure in the model allows at 550 to 625 °C in r²SCAN+rVV10; 525 °C in optB88-vdW. That rate is an upper bound, and the pressure can be several powers of ten off, so any etching, onset or end of growth there is unsure. At 350 to 375 °C in rev-vdW-DF2; 325 to 375 °C in optB88-vdW; 125 to 300 °C in RPBE growth counts as unlimited only because it's over 30 atoms a nm². It may be saturated, since one layer of Si or B can reduce about 70.", "rev-vdW-DF2": 0.0, "r²SCAN+rVV10": 0.0, "optB88-vdW": 0.0, "RPBE": 0.0}]}]}